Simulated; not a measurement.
{"formula": "La3HfN4", "space_group": "Cmmm", "property": "plasma frequency and Fermi velocity", "method": {"name": "r²SCAN", "program": "The DFT code and BoltzTraP2 26.3.1", "known_error": "In our tests on 28 metals, its plasma frequencies missed the measured ones by 13% in the median and were mostly too high, most of all in the magnets Fe and FeSn, at 1.7 and 2.6 times the measured."}, "notes": ["BoltzTraP2 interpolated the bands from 275 irreducible k-points. The sums over the Fermi surface are at 300 K, without spin–orbit coupling. The plasma frequency is Drude's, unscreened. All electrons are taken to have one mean free path λ, which isn't calculated. Correlations that make electrons heavier are left out."], "structure": {"cell": {"a": 7.225, "b": 10.203, "c": 3.551}, "sites": [["La", "2a", 0, 0, 0], ["La", "4f", 0.25, 0.25, 0.5], ["Hf", "2b", 0.5, 0, 0], ["N", "4h", 0.2797, 0, 0.5], ["N", "4i", 0, 0.2785, 0]], "relaxed_in": "r²SCAN", "starting_structure": "a guess, made by putting other elements into a known structure and scaling its cell"}, "values": {"plasma_frequency_eV": 4.03, "rms_fermi_velocity_1e5_m_per_s": 7.3, "resistivity_times_mean_free_path_1e-16_ohm_m2": 22.1, "lowest_plasma_frequency_eV": 3.8, "highest_plasma_frequency_eV": 4.18, "resistivity_times_mean_free_path_along_best_axis_1e-16_ohm_m2": 21.3, "resistivity_times_mean_free_path_along_worst_axis_1e-16_ohm_m2": 23.7}, "ground_state": {"method": "r²SCAN", "program": "dft", "energy_above_hull_meV_per_atom": 80, "magnetic_order": "none"}, "notes_on_the_results": {"notes": ["The plasma frequency is 4.18 eV along c, 4.11 along a and 3.80 along b, with a root mean square of 4.03. On their own k-mesh, these sums have 0.19 states per eV and atom at the Fermi level.", "The resistivity times λ is 21.3 × 10⁻¹⁶ Ω m² along a, 21.6 along c and 23.7 along b, with a harmonic mean of 22.1."]}, "run_times": {"this_property": ["r²SCAN single point with band energies (8 atoms, 336 k-points, bands at 112 k-points): 17 s on 4 vCPUs (AMD EPYC).", "r²SCAN single point with band energies, 2 runs (8 atoms, 336 k-points): 11 s (bands at 320 k-points) and 13 s (bands at 275 k-points) on 16 vCPUs.", "BoltzTraP2, band interpolation and Boltzmann transport, 2 runs (8 atoms, 2 bands): 4 s (112 irreducible k-points) and 5 s (275 irreducible k-points) on 4 vCPUs (AMD EPYC).", "Together these used 8.1 vCPU-minutes."]}}